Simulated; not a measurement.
{"property": "nucleation of a metal on a surface: a small cluster, flat against heaped", "metal": "Bi", "atoms": 2, "substrate": "bare β-Si₃N₄(0001)", "series": ["Bi clusters on bare β-Si₃N₄(0001), by the number of atoms", "Clusters of 2 atoms on bare β-Si₃N₄(0001), by the metal", "Clusters of 2 Bi atoms, by the substrate"], "slab": "The slab was cut from the bulk crystal, with five atomic planes. Its lowest layers are held at the bulk's places, and their cut bonds are capped with H. Its top was annealed with the learned potential PET-MAD-S 1.6, and r²SCAN+rVV10 then chose among several forms. Its cell has 123 atoms. This is the cleaved face, whose threefold Si and twofold N atoms have states in the gap. The crystal's own narrow channels run straight through the slab, to its held back. So a structure in which the slab's atoms have moved far can count some of that gain as binding.", "method": "Plane-wave PAW DFT, with a dipole correction, a 2×2 k-mesh and 0.03 eV of Gaussian smearing, from which the energies are extrapolated to none. r²SCAN+rVV10 (cutoff 510 eV) chose the structures. PBEsol (510 eV) and rev-vdW-DF2 (510 eV) relaxed those again wherever they give a value, with no wider search. All are on r²SCAN+rVV10's lattice. HSE06+D3(BJ) (510 eV) gives single points on r²SCAN+rVV10's structures. In the DFT code each final energy had a search for lower electronic states with collinear spins, which doesn't try every magnetic order. There is no spin–orbit, zero-point or thermal term, and no vibrations were calculated. The free atom is in each method's lowest state, which needn't be the real atom's.", "search": "The learned potentials PET-MAD-S v1.6.0 and PET-OMat-S v1.0.0 (with D3) and a third one relaxed 350 random, grown and altered starts, and any that split or came within 4.3 Å of its periodic image was dropped. r²SCAN+rVV10 at 450 eV on a 1×1 k-mesh shifted off Γ began to relax 6 of their low structures, and went on with 4, of which 2 had the full settings. A potential also chose some of the relaxations' steps, but every structure here ends on DFT's own forces (at most 0.06 eV/Å, or 0.08 in the other relaxed methods).", "definitions": "A cluster is heaped if an atom sits on top of others, or stands over 1.2 Å above one and clearly further from the slab, so an upright one counts. Any other is called flat, and can be tilted, puckered or even three-dimensional. Either may be a saddle. One under which a bond of the slab has parted counts apart, as reacted. Reactions, alloying and defects weren't searched for. But for their difference, the energies are of the lower of flat and heaped, and a positive binding is a gain.", "known_errors": "This method missed our own marks against measurements. In r²SCAN+rVV10, dimers' binding on metals had a median error of 47% (0.09 eV; always guessing the measured median gives 34%), too strong in 6 of 14, with the right sign in 10 of 11 changes over 0.1 eV. Lone atoms' binding, nearly all on metals, had a median error of 26% (0.53 eV; always guessing the measured median gives 15%), too strong in 21 of 26, with the right sign in 48 of 62 changes over 0.1 eV. Whether the flat cluster of six is the lower gave the observed wetting in 50 of 59 pairs, and wrongly said 'wets' in 9 and 'does not wet' in 0, while guessing that metals alone are wetted gets 50. No nitride, silica or passivated face was among these. A search of twice the effort from another seed, on 25 random pairs of this sort, ended over 0.1 eV lower for 8 of 129 structures and as much higher for 1 (by at most 1.2 eV, or 11% of that one's binding against free atoms). It found 6 forms that the first hadn't, and missed 3. With a denser mesh (and a metal one layer thicker) or a wider sheet, the binding per atom of 12 clusters of four against free atoms moved by at most 0.09 eV (2%). Heaped less flat moved by at most 0.11 eV (10% of its mean size), but for one case whose new search missed the lowest heap, by 2.0 eV.", "energies_eV": {"heaped less flat, for the whole cluster (positive if flat is lower)": {"r²SCAN+rVV10": 3.26, "PBEsol": 3.16, "rev-vdW-DF2": 3.08, "HSE06+D3(BJ)": 3.51}, "binding per atom, against lone adatoms": {"r²SCAN+rVV10": 0.57, "PBEsol": 0.62, "rev-vdW-DF2": 0.57, "HSE06+D3(BJ)": 0.67}, "binding of the last atom, against a lone adatom": {"r²SCAN+rVV10": 1.14, "PBEsol": 1.24, "rev-vdW-DF2": 1.15, "HSE06+D3(BJ)": 1.34}, "binding per atom, against free atoms": {"r²SCAN+rVV10": 3.4, "PBEsol": 3.7, "rev-vdW-DF2": 3.62, "HSE06+D3(BJ)": 3.71}}, "agreement_on_the_sign": {"heaped less flat, for the whole cluster (positive if flat is lower)": "all 4 methods agree", "binding per atom, against lone adatoms": "all 4 methods agree"}, "structures_in_r²SCAN+rVV10": {"surface_cell_ang": [[13.16, 0.0], [-6.58, 11.4]], "flat": {"shape": "a line", "raised_atoms": 0, "distances_between_neighbours_ang": [3.14], "each_atom's_nearest_in_the_slab_ang": ["N 2.28", "N 2.22"], "heights_over_the_clean_slab's_highest_atom_but_H_ang": [1.63, 1.54], "largest_move_of_a_slab_atom_but_H_ang": 0.35, "bader_charge_e": 0.93, "atoms'_Hirshfeld_moments_muB": [0.0, 0.0], "moment_of_the_cell_muB": 0.0, "highest_filled_and_lowest_empty_level_on_the_mesh_from_the_vacuum_eV": [-4.97, -3.35], "binding_within_the_cluster_lifted_off_and_frozen_eV": 1.67, "binding_of_that_frozen_cluster_to_the_slab_eV": 5.13, "distance_to_its_periodic_image_ang": 10.4, "atoms_from_its_middle_ang": ["Bi -1.26 -0.93 0.04", "Bi 1.26 0.93 -0.04"], "nearest_slab_atoms_ang": ["N 1.60 -0.28 -1.87", "N -2.52 -0.53 -1.81", "Si 0.52 -1.59 -1.81", "Si 0.66 2.89 -1.80", "Si 2.05 0.59 -3.27"]}, "heaped": {"shape": "a line", "raised_atoms": 1, "distances_between_neighbours_ang": [2.63], "each_atom's_nearest_in_the_slab_ang": ["N 4.22", "N 2.51, Si 2.74"], "heights_over_the_clean_slab's_highest_atom_but_H_ang": [3.62, 1.62], "largest_move_of_a_slab_atom_but_H_ang": 0.24, "bader_charge_e": 0.26, "atoms'_Hirshfeld_moments_muB": [0.0, 0.0], "moment_of_the_cell_muB": 0.0, "highest_filled_and_lowest_empty_level_on_the_mesh_from_the_vacuum_eV": [-5.13, -3.44], "binding_within_the_cluster_lifted_off_and_frozen_eV": 2.24, "binding_of_that_frozen_cluster_to_the_slab_eV": 1.3, "distance_to_its_periodic_image_ang": 11.7, "atoms_from_its_middle_ang": ["Bi 0.23 0.83 1.00", "Bi -0.23 -0.83 -1.00"], "nearest_slab_atoms_ang": ["N 1.38 -0.38 -2.88", "Si -0.98 -2.66 -2.90", "N -2.78 0.08 -2.83"]}}, "states_in_HSE06+D3(BJ)": {"flat": {"moment_of_the_cell_muB": 0.0, "highest_filled_and_lowest_empty_level_on_the_mesh_from_the_vacuum_eV": [-5.3, -3.03]}, "heaped": {"moment_of_the_cell_muB": 0.0, "highest_filled_and_lowest_empty_level_on_the_mesh_from_the_vacuum_eV": [-5.33, -3.21]}, "clean slab": {"band_edges_from_the_vacuum_on_a_3x3_mesh_through_Gamma_eV": [-6.75, -3.02]}, "D3's_part_of_heaped_less_flat_which_can_jump_with_coordination_eV": 0.3}, "lone_adatom": {"binding_against_the_free_atom_eV": {"r²SCAN+rVV10": 2.83, "PBEsol": 3.08, "rev-vdW-DF2": 3.04, "HSE06+D3(BJ)": 3.04}, "in_r²SCAN+rVV10": {"each_atom's_nearest_in_the_slab_ang": ["N 2.28, N 2.44"], "heights_over_the_clean_slab's_highest_atom_but_H_ang": [1.07], "largest_move_of_a_slab_atom_but_H_ang": 0.38, "bader_charge_e": 0.99, "atoms'_Hirshfeld_moments_muB": [0.0], "moment_of_the_cell_muB": 1.0, "highest_filled_and_lowest_empty_level_on_the_mesh_from_the_vacuum_eV": [-5.02, -3.61]}}, "free_atom's_unpaired_electrons": {"r²SCAN+rVV10": 3.0, "PBEsol": 3.0, "rev-vdW-DF2": 3.0, "HSE06+D3(BJ)": 3.0}, "clean_slab_in_r²SCAN+rVV10": {"band_edges_from_the_vacuum_on_a_3x3_mesh_through_Gamma_eV": [-6.19, -3.34]}, "run_times": ["relaxations with a learned potential, and not DFT, 6 runs (124 to 125 atoms): 1 to 12 s each on one shared H100.", "search for a cluster's structures on the learned potential PET-MAD-S v1.6.0, 2 runs (124 to 125 atoms): 318 to 633 s each on 8 vCPUs (AMD EPYC, Intel Xeon).", "search for a cluster's structures on the learned potential PET-OMat-S v1.0.0, 2 runs (124 to 125 atoms): 281 to 692 s each on 8 vCPUs (AMD EPYC).", "r²SCAN+rVV10 points of a first look at a cluster, in the DFT code, 6 runs (124 to 125 atoms): 11 to 17 s each on one H100.", "r²SCAN+rVV10 points of a first look at a cluster (first steps chosen on PET-MAD-S v1.6.0, corrected to them), in the DFT code, 5 runs (124 to 125 atoms): 22 to 34 s each on one H100.", "r²SCAN+rVV10 points of a first look at a cluster (first steps chosen on PET-OMat-S v1.0.0, corrected to them), in the DFT code, 3 runs (124 to 125 atoms): 20 to 22 s each on one H100.", "r²SCAN+rVV10 points that relax a cluster, in the DFT code, 3 runs (124 to 125 atoms): 9 to 13 s each on one H100.", "r²SCAN+rVV10 points that relax a cluster (first steps chosen on PET-MAD-S v1.6.0, corrected to them), in the DFT code, 2 runs (125 atoms): 38 to 44 s each on one H100.", "r²SCAN+rVV10 points that relax a cluster (first steps chosen on PET-OMat-S v1.0.0, corrected to them), in the DFT code, 3 runs (124 to 125 atoms): 16 to 35 s each on one H100.", "r²SCAN+rVV10 points that relax a cluster, with the search for lower states, in the DFT code, 2 runs (124 to 125 atoms): 22 s each on one H100.", "r²SCAN+rVV10 points that relax a cluster, with the search for lower states (first steps chosen on PET-OMat-S v1.0.0, corrected to them), in the DFT code (125 atoms): 36 s on one H100.", "PBEsol points that relax a cluster, with the search for lower states, in the DFT code, 2 runs (124 to 125 atoms): 18 to 21 s each on one H100.", "rev-vdW-DF2 points that relax a cluster, with the search for lower states, in the DFT code, 2 runs (124 to 125 atoms): 18 to 21 s each on one H100.", "HSE06+D3(BJ) single point of a cluster on its slab, with the search for lower states, in the DFT code, 3 runs (124 to 125 atoms): 35 to 48 s each on one H100.", "r²SCAN+rVV10 single points of a cluster lifted off its slab, with the search for lower states, in the DFT code, 2 runs (2 atoms): 10 to 11 s each on one H100.", "PBEsol points that relax a cluster, with the search for lower states (first steps chosen on PET-OMat-S v1.0.0, corrected to them), in the DFT code (125 atoms): 22 s on one H100.", "rev-vdW-DF2 points that relax a cluster, with the search for lower states (first steps chosen on PET-OMat-S v1.0.0, corrected to them), in the DFT code (125 atoms): 27 s on one H100.", "r²SCAN+rVV10 relaxation of a clean slab (123 atoms): 102 s on 16 vCPUs (AMD EPYC).", "test of whether clusters break a slab's bonds, on the learned potential PET-MAD-S v1.6.0 (127 atoms): 232 s on 4 vCPUs (Intel Xeon).", "test of whether clusters break a slab's bonds, on the learned potential PET-OMat-S v1.0.0 (127 atoms): 182 s on 4 vCPUs (Intel Xeon).", "drawing of a cluster's random starts, 14 runs (124 to 129 atoms): 2 to 6 s each on 4 vCPUs (AMD EPYC, Intel Xeon).", "PBEsol relaxation of a clean slab, 2 runs (123 atoms): 16 to 69 s each on 16 vCPUs (AMD EPYC).", "rev-vdW-DF2 relaxation of a clean slab, 2 runs (123 atoms): 26 to 96 s each on 16 vCPUs (AMD EPYC).", "r²SCAN+rVV10 single point of a clean slab, with the search for lower states, in the DFT code (123 atoms): 106 s on 16 vCPUs (AMD EPYC).", "r²SCAN+rVV10 states of a free atom in the DFT code (1 atoms): 66 s on 8 vCPUs (AMD EPYC).", "r²SCAN+rVV10 single point of a clean slab, for its band edges, in the DFT code (123 atoms): 8 s on one H200.", "PBEsol single point of a clean slab, with the search for lower states, in the DFT code (123 atoms): 71 s on 16 vCPUs (AMD EPYC).", "PBEsol states of a free atom in the DFT code (1 atoms): 16 s on 8 vCPUs (AMD EPYC).", "rev-vdW-DF2 single point of a clean slab, with the search for lower states, in the DFT code (123 atoms): 98 s on 16 vCPUs (AMD EPYC).", "rev-vdW-DF2 states of a free atom in the DFT code (1 atoms): 38 s on 8 vCPUs (AMD EPYC).", "HSE06+D3(BJ) single point of a clean slab, with the search for lower states, in the DFT code (123 atoms): 38 s on one H100.", "HSE06+D3(BJ) states of a free atom in the DFT code (1 atoms): 33 s on 8 vCPUs (AMD EPYC).", "HSE06+D3(BJ) single point of a clean slab, for its band edges, in the DFT code (123 atoms): 11 s on one H100."]}